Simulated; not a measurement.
{"formula": "Gd2CdS4", "space_group": "Fd-3m", "property": "effective masses", "method": {"name": "r²SCAN+rVV10 without spin–orbit coupling or phonons, as the bare bands' conductivity masses, averaged over each edge's carriers at 300 K", "program": "The DFT code and BoltzTraP2 26.3.1", "known_error": "We have no test on magnets, whose masses depend strongly on the functional."}, "notes": ["The distance to the next band is the least at one k-point, among the states within 0.1 eV of the edge.", "Spin–orbit coupling on its heavy atoms can change the masses markedly.", "The moments are held in their order, which a real crystal may have lost at 300 K. Another order, even of nearly the same energy, can halve or double a heavy mass.", "The remaining notes are on the crystal's structure and ground state.", "The gap in r²SCAN+rVV10 is typically 20 to 30% too narrow, by our tests.", "r²SCAN+rVV10 can choose the wrong magnetic order, or give one to a crystal that really has none."], "caution": "The crystal's structure or ground state is in some doubt; see the notes after the results.", "values": {"electron_mass_mₑ": 0.28, "electron_density_of_states_mass_mₑ": 0.27, "effective_density_of_conduction_states_at_300_K_per_cm3": 3.6e+18, "conduction_bottom_at": "Γ", "distance_to_the_next_conduction_band_of_its_spin_eV": 1.11, "hole_mass_mₑ": 1.2, "hole_density_of_states_mass_mₑ": 2.6, "effective_density_of_valence_states_at_300_K_per_cm3": 1e+20, "valence_top_at": "Γ", "distance_to_the_next_valence_band_of_its_spin_eV": 0.0}, "structure": {"origin_choice": 2, "cell": {"a": 11.294}, "sites": [["Gd", "16c", 0, 0, 0], ["Cd", "8b", 0.375, 0.375, 0.375], ["S", "32e", 0.244, 0.244, 0.244]], "relaxed_in": "r²SCAN+rVV10", "starting_structure": "a guess, made by putting other elements into another crystal's structure, and relaxing or resizing it with learned potentials"}, "ground_state": {"method": "r²SCAN+rVV10", "program": "dft", "energy_above_hull_meV_per_atom": 42, "magnetic_order": "antiferromagnetic"}, "notes_on_the_results": {"notes": ["The remaining notes are on the crystal's structure and ground state.", "Learned potentials relaxed some other structures of this formula and put them higher, and DFT didn't calculate them, so one may still be lower."]}, "run_times": {"this_property": ["r²SCAN+rVV10 single point with band energies, 6 runs (14 atoms, 5×5×5 k-mesh, spin-polarised): from 14 s (bands at 80 k-points) to 1.8 min (bands at 320 k-points) on 16 vCPUs, summing to 5.0 min.", "BoltzTraP2, band interpolation and Boltzmann transport (14 atoms, 8 bands, 570 irreducible k-points): 21 s on 4 vCPUs (Intel Xeon).", "Together these used 81 vCPU-minutes."]}}